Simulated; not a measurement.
{"series": "Guests on As's site in In3AlAs4 (P-43m)", "what_changes": "the guest", "about": "These values are gathered from the members' own records, and the series may have further members that aren't given here. A pair of members is compared in the methods that have both. The methods disagree on it if two put it in opposite orders, each by more than any stated margin, and it's otherwise too close to tell if one is within that margin. Signs are counted likewise. A percentage is null where the mean size is within the margin. Agreement between methods doesn't show that they're right.", "quantities": [{"quantity": "the donor level, at which it stops being positive, in eV below the conduction-band bottom", "methods_and_checks": ["Each member is one guest atom in a supercell at one k-point, corrected for the cell's size, and usually by a larger cell in r²SCAN, which in narrow gaps has four. With VASP its structures were searched for in PBEsol and relaxed in r²SCAN, with rVV10 where that is named. The hybrids HSE06 and DD-RSH-CAM, in our DFT code, start mainly from those and from each other's, and r²SCAN's levels are set against HSE06's band edges, so the three aren't independent. Spin–orbit coupling is left out. Where an element has several sites, members may be on different ones. A value that isn't settled is left out, and the members' own records have further doubts. On 104 measured levels r²SCAN was 14% of the gap off on average, which passed our mark. It missed on 3d metals on a site and in Ge. On 105 measured levels HSE06 was 13% of the gap off on average, which passed our mark. It missed on 3d metals on a site, on interstitials and in Ge. On 98 measured levels DD-RSH-CAM was 16% of the gap off on average, which passed our mark. It missed on 3d metals on a site, on interstitials, in Ge, on single acceptors, on interstitial hydrogen and on 3d metals. The tests of the method as it's run here weren't blind: the calculation, and our rules for which values count, were refined after results on those cases had been seen, though nothing was fitted to them. In earlier blind tests against measurement, all three passed our mark on hydrogen and missed it on single donors, and r²SCAN passed it on 3d metals and missed it on single acceptors. A level in the gap is never negative, so the tally of signs says nothing here."], "members": [{"member": "H", "note": "It is (+2/0) in each method.", "r²SCAN+rVV10": 0.65, "HSE06": 0.55, "DD-RSH-CAM": 0.7}, {"member": "B", "note": "None is counted, though there may be one, in each method. It has no larger supercell."}, {"member": "C", "note": "None was found in each method."}, {"member": "N", "note": "None was found in each method."}, {"member": "O", "note": "It is (+1/−1) in each method.", "r²SCAN+rVV10": 0.28, "HSE06": 0.25, "DD-RSH-CAM": 0.39}, {"member": "F", "note": "It is (+2/0) in each method.", "r²SCAN+rVV10": 0.66, "HSE06": 0.52, "DD-RSH-CAM": 0.68}, {"member": "Si", "note": "None was found in each method. It has no larger supercell."}, {"member": "P", "note": "None was found in each method."}, {"member": "S", "note": "A hydrogen-like model gives it in each method.", "r²SCAN+rVV10": 0.01, "HSE06": 0.0, "DD-RSH-CAM": 0.0}, {"member": "Cl", "note": "It is (+2/0) in each method.", "r²SCAN+rVV10": 0.18, "HSE06": 0.08, "DD-RSH-CAM": 0.21}, {"member": "Ge", "note": "None was found in each method. It has no larger supercell."}, {"member": "Se", "note": "A hydrogen-like model gives it in each method.", "r²SCAN+rVV10": 0.0, "HSE06": 0.0, "DD-RSH-CAM": 0.0}, {"member": "Br", "note": "A hydrogen-like model gives it in each method.", "r²SCAN+rVV10": 0.0, "HSE06": 0.0, "DD-RSH-CAM": 0.0}, {"member": "Sn", "note": "It isn't settled in r²SCAN+rVV10.", "HSE06": 0.93, "DD-RSH-CAM": 0.99}, {"member": "Sb", "note": "None was found in each method."}, {"member": "Te", "note": "A hydrogen-like model gives it in each method.", "r²SCAN+rVV10": 0.0, "HSE06": 0.0, "DD-RSH-CAM": 0.0}, {"member": "I", "note": "A hydrogen-like model gives it in each method.", "r²SCAN+rVV10": 0.0, "HSE06": 0.0, "DD-RSH-CAM": 0.0}, {"member": "Bi", "note": "None was found in each method."}], "agreement": {"margin": 0.05, "all methods": {"on_each_member's_sign": {"agree": 5, "disagree": 0, "too_close_to_tell": 5}, "on_each_pair's_order": {"agree": 34, "disagree": 0, "too_close_to_tell": 11}}, "DD-RSH-CAM against HSE06": {"on_each_member's_sign": {"agree": 5, "disagree": 0, "too_close_to_tell": 5}, "on_each_pair's_order": {"agree": 34, "disagree": 0, "too_close_to_tell": 11}, "mean_difference": 0.064, "mean_absolute_difference_as_percent_of_the_mean_size": 27.5, "mean_absolute_difference_in_changes_between_members_as_percent_of_their_mean_size": 23.3}, "r²SCAN+rVV10 against HSE06": {"on_each_member's_sign": {"agree": 4, "disagree": 0, "too_close_to_tell": 5}, "on_each_pair's_order": {"agree": 25, "disagree": 0, "too_close_to_tell": 11}, "mean_difference": 0.0422, "mean_absolute_difference_as_percent_of_the_mean_size": 27.1, "mean_absolute_difference_in_changes_between_members_as_percent_of_their_mean_size": 25.1}}}, {"quantity": "the acceptor level, at which it turns negative, in eV above the valence-band top", "methods_and_checks": ["Each member is one guest atom in a supercell at one k-point, corrected for the cell's size, and usually by a larger cell in r²SCAN, which in narrow gaps has four. With VASP its structures were searched for in PBEsol and relaxed in r²SCAN, with rVV10 where that is named. The hybrids HSE06 and DD-RSH-CAM, in our DFT code, start mainly from those and from each other's, and r²SCAN's levels are set against HSE06's band edges, so the three aren't independent. Spin–orbit coupling is left out. Where an element has several sites, members may be on different ones. A value that isn't settled is left out, and the members' own records have further doubts. On 104 measured levels r²SCAN was 14% of the gap off on average, which passed our mark. It missed on 3d metals on a site and in Ge. On 105 measured levels HSE06 was 13% of the gap off on average, which passed our mark. It missed on 3d metals on a site, on interstitials and in Ge. On 98 measured levels DD-RSH-CAM was 16% of the gap off on average, which passed our mark. It missed on 3d metals on a site, on interstitials, in Ge, on single acceptors, on interstitial hydrogen and on 3d metals. The tests of the method as it's run here weren't blind: the calculation, and our rules for which values count, were refined after results on those cases had been seen, though nothing was fitted to them. In earlier blind tests against measurement, all three passed our mark on hydrogen and missed it on single donors, and r²SCAN passed it on 3d metals and missed it on single acceptors. A level in the gap is never negative, so the tally of signs says nothing here."], "members": [{"member": "H", "note": "None was found in each method."}, {"member": "B", "note": "It isn't settled in HSE06. It has no larger supercell.", "r²SCAN+rVV10": 0.0, "DD-RSH-CAM": 0.06}, {"member": "C", "note": "A hydrogen-like model gives it in each method.", "r²SCAN+rVV10": 0.04, "HSE06": 0.04, "DD-RSH-CAM": 0.04}, {"member": "N", "note": "None was found in each method."}, {"member": "O", "note": "It is (+1/−1) in each method.", "r²SCAN+rVV10": 0.75, "HSE06": 0.79, "DD-RSH-CAM": 0.77}, {"member": "F", "note": "None was found in each method."}, {"member": "Si", "note": "It has no larger supercell.", "r²SCAN+rVV10": 0.1, "HSE06": 0.05, "DD-RSH-CAM": 0.12}, {"member": "P", "note": "None was found in each method."}, {"member": "S", "note": "None was found in each method."}, {"member": "Cl", "note": "None was found in r²SCAN+rVV10 and DD-RSH-CAM. None is counted, though there may be one, in HSE06."}, {"member": "Ge", "note": "It has no larger supercell.", "r²SCAN+rVV10": 0.18, "HSE06": 0.14, "DD-RSH-CAM": 0.21}, {"member": "Se", "note": "None was found in each method."}, {"member": "Br", "note": "None was found in each method."}, {"member": "Sn", "note": "It rests on a trapped carrier's orbital in r²SCAN+rVV10.", "r²SCAN+rVV10": 0.53, "HSE06": 0.51, "DD-RSH-CAM": 0.57}, {"member": "Sb", "note": "None was found in each method."}, {"member": "Te", "note": "None was found in each method."}, {"member": "I", "note": "None was found in each method."}, {"member": "Bi", "note": "None was found in each method."}], "agreement": {"margin": 0.05, "all methods": {"on_each_member's_sign": {"agree": 3, "disagree": 0, "too_close_to_tell": 3}, "on_each_pair's_order": {"agree": 13, "disagree": 0, "too_close_to_tell": 2}}, "DD-RSH-CAM against r²SCAN+rVV10": {"on_each_member's_sign": {"agree": 4, "disagree": 0, "too_close_to_tell": 2}, "on_each_pair's_order": {"agree": 14, "disagree": 0, "too_close_to_tell": 1}, "mean_difference": 0.0283, "mean_absolute_difference_as_percent_of_the_mean_size": 10.6, "mean_absolute_difference_in_changes_between_members_as_percent_of_their_mean_size": 7.0}, "HSE06 against r²SCAN+rVV10": {"on_each_member's_sign": {"agree": 3, "disagree": 0, "too_close_to_tell": 2}, "on_each_pair's_order": {"agree": 9, "disagree": 0, "too_close_to_tell": 1}, "mean_difference": -0.014, "mean_absolute_difference_as_percent_of_the_mean_size": 9.4, "mean_absolute_difference_in_changes_between_members_as_percent_of_their_mean_size": 11.9}}}, {"quantity": "formation energy from the elements at 0 K, with the Fermi level in mid-gap, in eV", "methods_and_checks": ["The guest comes from its element at 0 K, and any atom that it replaces returns to its own, so no compound limits their chemical potentials. The Fermi level is in the middle of HSE06's gap, and each method has its own lowest charge there. The elements have r²SCAN's structures and magnetic orders in each method, but for weak moments and moves worth under 0.05 eV, and any change that r²SCAN found in a larger supercell is added in each. Unless it's noted otherwise, the r²SCAN and rev-vdW-DF2 values are VASP's, shifted by our DFT code's difference from it on single points in r²SCAN. The HSE06 value comes from the same code and supercells as its levels, with no dispersion forces. The rev-vdW-DF2 value comes from single points in VASP on r²SCAN's structures and spins, at each charge within 0.5 eV of the lowest in r²SCAN. HSE06's and rev-vdW-DF2's formation energies haven't been checked against measurements."], "members": [{"member": "H", "r²SCAN+rVV10": 2.58, "HSE06": 2.53, "rev-vdW-DF2": 2.0}, {"member": "B", "note": "It has no larger supercell.", "r²SCAN+rVV10": 3.44, "HSE06": 3.56, "rev-vdW-DF2": 2.93}, {"member": "C", "r²SCAN+rVV10": 2.97, "HSE06": 3.13, "rev-vdW-DF2": 2.52}, {"member": "N", "r²SCAN+rVV10": 1.06, "HSE06": 1.41, "rev-vdW-DF2": 0.64}, {"member": "O", "r²SCAN+rVV10": -1.25, "HSE06": -0.95, "rev-vdW-DF2": -1.74}, {"member": "F", "r²SCAN+rVV10": -2.21, "HSE06": -2.03, "rev-vdW-DF2": -2.53}, {"member": "Si", "note": "It has no larger supercell.", "r²SCAN+rVV10": 1.78, "HSE06": 1.81, "rev-vdW-DF2": 1.54}, {"member": "P", "r²SCAN+rVV10": -0.01, "HSE06": -0.03, "rev-vdW-DF2": -0.09}, {"member": "S", "r²SCAN+rVV10": -0.77, "HSE06": -0.74, "rev-vdW-DF2": -0.85}, {"member": "Cl", "r²SCAN+rVV10": -0.39, "HSE06": -0.22, "rev-vdW-DF2": -0.49}, {"member": "Ge", "note": "It has no larger supercell.", "r²SCAN+rVV10": 1.51, "HSE06": 1.57, "rev-vdW-DF2": 1.31}, {"member": "Se", "r²SCAN+rVV10": -0.7, "HSE06": -0.72, "rev-vdW-DF2": -0.66}, {"member": "Br", "r²SCAN+rVV10": 0.13, "HSE06": 0.08, "rev-vdW-DF2": 0.09}, {"member": "Sn", "note": "The charge in mid-gap is 0 in r²SCAN+rVV10, −1 in HSE06.", "r²SCAN+rVV10": 1.98, "HSE06": 2.08}, {"member": "Sb", "r²SCAN+rVV10": 0.6, "HSE06": 0.58, "rev-vdW-DF2": 0.66}, {"member": "Te", "r²SCAN+rVV10": -0.13, "HSE06": -0.18, "rev-vdW-DF2": -0.02}, {"member": "I", "r²SCAN+rVV10": 0.65, "HSE06": 0.63, "rev-vdW-DF2": 0.65}, {"member": "Bi", "r²SCAN+rVV10": 1.14, "HSE06": 1.14, "rev-vdW-DF2": 1.16}], "agreement": {"margin": 0.1, "all methods": {"on_each_member's_sign": {"agree": 15, "disagree": 0, "too_close_to_tell": 3}, "on_each_pair's_order": {"agree": 146, "disagree": 1, "too_close_to_tell": 6}}, "HSE06 against r²SCAN+rVV10": {"on_each_member's_sign": {"agree": 16, "disagree": 0, "too_close_to_tell": 2}, "on_each_pair's_order": {"agree": 149, "disagree": 0, "too_close_to_tell": 4}, "mean_difference": 0.0706, "mean_absolute_difference_as_percent_of_the_mean_size": 7.4, "mean_absolute_difference_in_changes_between_members_as_percent_of_their_mean_size": 7.5}, "rev-vdW-DF2 against r²SCAN+rVV10": {"on_each_member's_sign": {"agree": 14, "disagree": 0, "too_close_to_tell": 3}, "on_each_pair's_order": {"agree": 130, "disagree": 0, "too_close_to_tell": 6}, "mean_difference": -0.193, "mean_absolute_difference_as_percent_of_the_mean_size": 17.5, "mean_absolute_difference_in_changes_between_members_as_percent_of_their_mean_size": 14.8}}}, {"quantity": "its charge with the Fermi level in mid-gap", "methods_and_checks": ["Each member is one guest atom in a supercell at one k-point, corrected for the cell's size, and usually by a larger cell in r²SCAN, which in narrow gaps has four. With VASP its structures were searched for in PBEsol and relaxed in r²SCAN, with rVV10 where that is named. The hybrids HSE06 and DD-RSH-CAM, in our DFT code, start mainly from those and from each other's, and r²SCAN's levels are set against HSE06's band edges, so the three aren't independent. Spin–orbit coupling is left out. Where an element has several sites, members may be on different ones. A value that isn't settled is left out, and the members' own records have further doubts. On 104 measured levels r²SCAN was 14% of the gap off on average, which passed our mark. It missed on 3d metals on a site and in Ge. On 105 measured levels HSE06 was 13% of the gap off on average, which passed our mark. It missed on 3d metals on a site, on interstitials and in Ge. On 98 measured levels DD-RSH-CAM was 16% of the gap off on average, which passed our mark. It missed on 3d metals on a site, on interstitials, in Ge, on single acceptors, on interstitial hydrogen and on 3d metals. The tests of the method as it's run here weren't blind: the calculation, and our rules for which values count, were refined after results on those cases had been seen, though nothing was fitted to them. In earlier blind tests against measurement, all three passed our mark on hydrogen and missed it on single donors, and r²SCAN passed it on 3d metals and missed it on single acceptors. In the tallies, a charge of 0 or two equal charges count as too close to tell."], "members": [{"member": "H", "r²SCAN+rVV10": 0.0, "HSE06": 0.0, "DD-RSH-CAM": 0.0}, {"member": "B", "note": "It has no larger supercell.", "r²SCAN+rVV10": -2.0, "HSE06": -2.0, "DD-RSH-CAM": -2.0}, {"member": "C", "r²SCAN+rVV10": -1.0, "HSE06": -1.0, "DD-RSH-CAM": -1.0}, {"member": "N", "r²SCAN+rVV10": 0.0, "HSE06": 0.0, "DD-RSH-CAM": 0.0}, {"member": "O", "r²SCAN+rVV10": 1.0, "HSE06": 1.0, "DD-RSH-CAM": 1.0}, {"member": "F", "r²SCAN+rVV10": 0.0, "HSE06": 0.0, "DD-RSH-CAM": 0.0}, {"member": "Si", "note": "It has no larger supercell.", "r²SCAN+rVV10": -1.0, "HSE06": -1.0, "DD-RSH-CAM": -1.0}, {"member": "P", "r²SCAN+rVV10": 0.0, "HSE06": 0.0, "DD-RSH-CAM": 0.0}, {"member": "S", "r²SCAN+rVV10": 1.0, "HSE06": 1.0, "DD-RSH-CAM": 1.0}, {"member": "Cl", "r²SCAN+rVV10": 2.0, "HSE06": 2.0, "DD-RSH-CAM": 2.0}, {"member": "Ge", "note": "It has no larger supercell.", "r²SCAN+rVV10": -1.0, "HSE06": -1.0, "DD-RSH-CAM": -1.0}, {"member": "Se", "r²SCAN+rVV10": 1.0, "HSE06": 1.0, "DD-RSH-CAM": 1.0}, {"member": "Br", "r²SCAN+rVV10": 2.0, "HSE06": 2.0, "DD-RSH-CAM": 2.0}, {"member": "Sn", "r²SCAN+rVV10": 0.0, "HSE06": -1.0, "DD-RSH-CAM": -1.0}, {"member": "Sb", "r²SCAN+rVV10": 0.0, "HSE06": 0.0, "DD-RSH-CAM": 0.0}, {"member": "Te", "r²SCAN+rVV10": 1.0, "HSE06": 1.0, "DD-RSH-CAM": 1.0}, {"member": "I", "r²SCAN+rVV10": 2.0, "HSE06": 2.0, "DD-RSH-CAM": 2.0}, {"member": "Bi", "r²SCAN+rVV10": 0.0, "HSE06": 0.0, "DD-RSH-CAM": 0.0}], "agreement": {"all methods": {"on_each_member's_sign": {"agree": 11, "disagree": 0, "too_close_to_tell": 7}, "on_each_pair's_order": {"agree": 117, "disagree": 0, "too_close_to_tell": 36}}, "HSE06 against r²SCAN+rVV10": {"on_each_member's_sign": {"agree": 11, "disagree": 0, "too_close_to_tell": 7}, "on_each_pair's_order": {"agree": 117, "disagree": 0, "too_close_to_tell": 36}, "mean_difference": -0.0556, "mean_absolute_difference_as_percent_of_the_mean_size": 6.7, "mean_absolute_difference_in_changes_between_members_as_percent_of_their_mean_size": 8.7}, "DD-RSH-CAM against r²SCAN+rVV10": {"on_each_member's_sign": {"agree": 11, "disagree": 0, "too_close_to_tell": 7}, "on_each_pair's_order": {"agree": 117, "disagree": 0, "too_close_to_tell": 36}, "mean_difference": -0.0556, "mean_absolute_difference_as_percent_of_the_mean_size": 6.7, "mean_absolute_difference_in_changes_between_members_as_percent_of_their_mean_size": 8.7}}}, {"quantity": "the distance from the guest to its nearest atom at that charge, in Å", "methods_and_checks": ["It is VASP's, in the first supercell, after a search in PBEsol, and wasn't checked against measurement. Each functional relaxes from the last one's structure, and stops once it's predicted to gain under 8 meV more (16 in r²SCAN, after its first step), so distances may be a few hundredths of an Å off its own minimum, or still the last one's."], "members": [{"member": "H", "r²SCAN+rVV10": 1.7}, {"member": "B", "note": "It has no larger supercell.", "r²SCAN+rVV10": 2.1}, {"member": "C", "r²SCAN+rVV10": 2.0}, {"member": "N", "r²SCAN+rVV10": 1.93}, {"member": "O", "r²SCAN+rVV10": 1.87}, {"member": "F", "r²SCAN+rVV10": 1.75}, {"member": "Si", "note": "It has no larger supercell.", "r²SCAN+rVV10": 2.43}, {"member": "P", "r²SCAN+rVV10": 2.4}, {"member": "S", "r²SCAN+rVV10": 2.42}, {"member": "Cl", "r²SCAN+rVV10": 2.39}, {"member": "Ge", "note": "It has no larger supercell.", "r²SCAN+rVV10": 2.45}, {"member": "Se", "r²SCAN+rVV10": 2.53}, {"member": "Br", "r²SCAN+rVV10": 2.66}, {"member": "Sn", "r²SCAN+rVV10": 2.61}, {"member": "Sb", "r²SCAN+rVV10": 2.64}, {"member": "Te", "r²SCAN+rVV10": 2.7}, {"member": "I", "r²SCAN+rVV10": 2.83}, {"member": "Bi", "r²SCAN+rVV10": 2.7}]}]}